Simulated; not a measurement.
{"formula": "ScIr3Ge7", "space_group": "R-3c", "property": "plasma frequency and Fermi velocity", "method": {"name": "r²SCAN", "program": "The DFT code and BoltzTraP2 26.3.1", "known_error": "In our tests on 28 metals, its plasma frequencies missed the measured ones by 13% in the median and were mostly too high, most of all in the magnets Fe and FeSn, at 1.7 and 2.6 times the measured."}, "notes": ["BoltzTraP2 interpolated the bands from 489 irreducible k-points. The sums over the Fermi surface are at 300 K, without spin–orbit coupling. The plasma frequency is Drude's, unscreened. All electrons are taken to have one mean free path λ, which isn't calculated. Correlations that make electrons heavier are left out."], "caution": "Some of these results are doubtful; see the notes after them.", "values": {"plasma_frequency_eV": 1.15, "rms_fermi_velocity_1e5_m_per_s": 3.29, "resistivity_times_mean_free_path_1e-16_ohm_m2": 142, "lowest_plasma_frequency_eV": 0.9, "highest_plasma_frequency_eV": 1.26, "resistivity_times_mean_free_path_along_best_axis_1e-16_ohm_m2": 115, "resistivity_times_mean_free_path_along_worst_axis_1e-16_ohm_m2": 259}, "structure": {"cell": {"a": 7.806, "c": 20.607}, "sites": [["Sc", "6b", 0, 0, 0], ["Ir", "18e", 0.3214, 0, 0.25], ["Ge", "6a", 0, 0, 0.25], ["Ge", "36f", 0.0134, 0.2077, 0.1361]], "relaxed_in": "r²SCAN", "starting_structure": "a guess, made by putting other elements into another crystal's structure, and relaxing or resizing it with learned potentials"}, "ground_state": {"method": "r²SCAN", "program": "dft", "energy_above_hull_meV_per_atom": 50, "magnetic_order": "none"}, "notes_on_the_results": {"notes": ["The plasma frequency is 1.26 eV in the ab plane and 0.90 along c, with a root mean square of 1.15. On their own k-mesh, these sums have 0.077 states per eV and atom at the Fermi level.", "The resistivity times λ is 115 × 10⁻¹⁶ Ω m² in the ab plane and 259 along c, with a harmonic mean of 142.", "In this method it has few carriers, whose number rests on a slight overlap of the bands, so these figures are only rough."]}, "run_times": {"this_property": ["r²SCAN single point with band energies, 7 runs (22 atoms, 5×5×5 k-mesh): from 13 s (bands at 32 k-points) to 88 s (bands at 320 k-points) on 16 vCPUs (Intel Xeon), summing to 6.2 min.", "BoltzTraP2, band interpolation and Boltzmann transport, 4 runs (22 atoms, 7 bands): from 2 s (32 irreducible k-points) to 3 s (489 irreducible k-points) on 4 vCPUs (AMD EPYC), summing to 10 s.", "Together these used 1.7 vCPU-hours."]}}